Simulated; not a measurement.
{"series": "Ir clusters on chlorinated monoclinic HfO₂(-111), with 2.3 terminal Cl and 6.9 bridging Cl per nm²", "what_changes": "the number of atoms", "about": "These values are gathered from the members' own records, and the series may have further members that aren't given here. A pair of members is compared in the methods that have both. The methods disagree on it if two put it in opposite orders, each by more than any stated margin, and it's otherwise too close to tell if one is within that margin. Signs are counted likewise. A percentage is null where the mean size is within the margin. Agreement between methods doesn't show that they're right.", "quantities": [{"quantity": "energy per atom over the bulk metal, in eV", "methods_and_checks": ["Slab DFT in our DFT code, on the lowest flat and heaped clusters that a search with learned potentials and DFT found. Each semilocal method relaxed those, and any hybrid's or VASP's values are single points. A positive binding is a gain. One that breaks or much stretches a bond of the slab counts as reacted, and is used only where no other was found, or where most clusters react. A cluster is heaped if an atom sits on top of others, or stands over 1.2 Å above one and clearly further from the slab, so an upright one counts. Any other is called flat, and can be tilted, puckered or even three-dimensional. Either may be a saddle. This method missed our own marks against measurements. In r²SCAN+rVV10, dimers' binding on metals had a median error of 47% (0.09 eV; always guessing the measured median gives 34%), too strong in 6 of 14, with the right sign in 10 of 11 changes over 0.1 eV. Lone atoms' binding, nearly all on metals, had a median error of 26% (0.53 eV; always guessing the measured median gives 15%), too strong in 21 of 26, with the right sign in 48 of 62 changes over 0.1 eV. Whether the flat cluster of six is the lower gave the observed wetting in 50 of 59 pairs, and wrongly said 'wets' in 9 and 'does not wet' in 0, while guessing that metals alone are wetted gets 50. No nitride, silica or passivated face was among these. The search can miss a form's lowest cluster, and the slab, its mesh or a sheet's cell can be too small. A search of twice the effort from another seed, on 25 random pairs whose surface mostly stays intact, ended over 0.1 eV lower for 8 of 129 structures and as much higher for 1 (by at most 1.2 eV, or 11% of that one's binding against free atoms). It found 6 forms that the first hadn't, and missed 3. With a denser mesh (and a metal one layer thicker) or a wider sheet, the binding per atom of 12 clusters of four against free atoms moved by at most 0.09 eV (2%). Heaped less flat moved by at most 0.11 eV (10% of its mean size), but for one case whose new search missed the lowest heap, by 2.0 eV."], "members": [{"member": "2 atoms", "note": "The surface reacts, and a lower structure may well have been missed.", "r²SCAN+rVV10": 2.94, "PBEsol": 2.78, "rev-vdW-DF2": 2.76}, {"member": "3 atoms", "note": "The surface reacts, and a lower structure may well have been missed.", "r²SCAN+rVV10": 2.35, "PBEsol": 2.26, "rev-vdW-DF2": 2.25}], "agreement": {"margin": 0.04, "all methods": {"on_each_member's_sign": {"agree": 2, "disagree": 0}, "on_each_pair's_order": {"agree": 1, "disagree": 0}}, "PBEsol against r²SCAN+rVV10": {"on_each_member's_sign": {"agree": 2, "disagree": 0}, "on_each_pair's_order": {"agree": 1, "disagree": 0}, "mean_difference": -0.125, "mean_absolute_difference_as_percent_of_the_mean_size": 4.7, "mean_absolute_difference_in_changes_between_members_as_percent_of_their_mean_size": 11.9}, "rev-vdW-DF2 against r²SCAN+rVV10": {"on_each_member's_sign": {"agree": 2, "disagree": 0}, "on_each_pair's_order": {"agree": 1, "disagree": 0}, "mean_difference": -0.14, "mean_absolute_difference_as_percent_of_the_mean_size": 5.3, "mean_absolute_difference_in_changes_between_members_as_percent_of_their_mean_size": 13.6}}}]}